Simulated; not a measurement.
{"formula": "Al4SnS7", "space_group": "Pc", "property": "lattice thermal conductivity", "of": {"temperature_K": 300}, "method": {"name": "the phonons' Boltzmann equation with three-phonon, four-phonon and isotope scattering, and wave-like tunnelling between branches, on forces from r²SCAN", "program": "The DFT code, phono3py 4.13 and FourPhonon 1.3, with our own scripts for the force constants", "known_error": "Our test against measurement left out runs that failed such a check."}, "notes": ["The crystal is taken as perfectly ordered, and any mixing of its elements on one kind of site, as in a solid solution, would usually lower the conductivity, and greatly if their masses differ widely.", "Wavevectors q are in the reciprocal axes of the conventional cell.", "The values leave out spin–orbit coupling.", "The remaining notes are on the crystal's structure and ground state.", "The gap in r²SCAN is typically 20 to 30% too narrow, by our tests."], "caution": "Some of these results are doubtful; see the notes after them.", "structure": {"cell": {"a": 7.304, "b": 6.405, "c": 12.457, "beta": 106.12}, "sites": [["Al", "2a", 0, 0.0602, 0], ["Al", "2a", 0.249, 0.424, 0.5068], ["Al", "2a", 0.3688, 0.2471, 0.2401], ["Al", "2a", 0.5043, 0.0725, 0.0016], ["Sn", "2a", 0.8462, 0.3676, 0.1958], ["S", "2a", 0.0922, 0.0666, 0.1895], ["S", "2a", 0.2184, 0.2433, 0.9328], ["S", "2a", 0.3605, 0.423, 0.6901], ["S", "2a", 0.47, 0.2592, 0.4339], ["S", "2a", 0.5983, 0.0612, 0.1912], ["S", "2a", 0.7328, 0.2526, 0.9565], ["S", "2a", 0.9667, 0.2685, 0.4374]], "relaxed_in": "r²SCAN", "starting_structure": "a guess, made by putting other elements into another crystal's structure, and relaxing or resizing it with learned potentials"}, "values": {"conductivity_W_per_m_K": null}, "ground_state": {"method": "r²SCAN", "program": "dft", "energy_above_hull_meV_per_atom": 0, "magnetic_order": "none"}, "notes_on_the_results": {"notes": ["The conductivity isn't settled, since the mesh of phonons is too coarse for it.", "The solution itself came to 1.47 W/(m K), as a mean over directions. That and the figures below may be far off, and count as no values. The force constants were fitted to the forces in 142 randomly displaced supercells, with Born charges found by perturbation theory with r²SCAN.", "By direction, the solution came to 1.64 W/(m K) along a, 1.32 along b and 1.51 along c, and its principal values are 1.32, 1.43 and 1.67. The lowest lies along b.", "The heat capacity is 1.51 MJ/(m³ K). In displacements as large as classical thermal motion's, the cubic forces are 17% of the harmonic ones. The strongest bonds set that figure, which says little of a loosely held atom. Over all the modes, most of which carry little heat, the phonons' widths are on average 2.5% of their frequencies. Four-phonon collisions make 18% of the scattering of those that carry the heat.", "Half of the heat is carried by phonons below 34 cm⁻¹, and nine tenths below 190, in a spectrum that reaches 523. Half is carried by free paths of over 46 nm, in modes that hold 0.32% of the heat capacity. Half is carried by phonons that are faster than 2.3 km/s, and half by those that live longer than 21 ps. These medians follow whichever modes still carry the heat, so more scattering can raise them.", "By frequency, in steps of 50 cm⁻¹ from zero, the shares of the heat are 73, 9, 5, 4, 3, 1 and 3%, with 2% above 350. By branch, counted from the lowest at each wavevector, the first 6 carry 17, 30, 24, 3, 2 and 0%, and the other 66 together 24%.", "These are the 8 modes with the largest shares of the heat on this mesh of 245 wavevectors, each with its number of equivalent wavevectors, its frequency, speed and lifetime, and their joint share: branch 3 at q = (0, 1/7, 0), ×2, 34 cm⁻¹, 3.9 km/s, 50 ps, 8.2%; branch 2 at q = (0, 0, 1/5), ×2, 14 cm⁻¹, 2.5 km/s, 120 ps, 5.0%; branch 1 at q = (0, 0, 1/5), ×2, 12 cm⁻¹, 2.2 km/s, 110 ps, 3.6%; branch 2 at q = (1/7, 1/7, 0), ×4, 30 cm⁻¹, 2.7 km/s, 31 ps, 3.5%; branch 3 at q = (0, 0, 1/5), ×2, 27 cm⁻¹, 4.2 km/s, 28 ps, 3.4%; branch 2 at q = (1/7, 0, −1/5), ×2, 22 cm⁻¹, 3.2 km/s, 39 ps, 3.3%; branch 3 at q = (1/7, 0, −1/5), ×2, 36 cm⁻¹, 4.3 km/s, 21 ps, 3.3%; branch 2 at q = (1/7, 1/7, −1/5), ×4, 32 cm⁻¹, 2.6 km/s, 30 ps, 3.0%. The modes nearest Γ also stand for the longer waves that the mesh misses, so their shares, and those of the lowest frequencies, depend on the mesh. The four-phonon rates are sampled at random, so the lifetime and share of a mode that is scattered mostly that way can be far off.", "It would be 27% higher without four-phonon scattering, 1% higher with one isotope of each element, and the same by relaxation times, which treat every collision as resisting the flow. Tunnelling between modes gives 14% of it, or 0.21 W/(m K), which is left out of the shares of the heat above. Our own correction for the longest sound waves, which phono3py's mesh samples poorly, gives 17% of the conductivity. In grains of 100 nm, whose walls scatter every phonon, it is 1.01 W/(m K), or 69% as much. That includes 0.21 W/(m K) of tunnelling, which was calculated again with the walls' scattering added to the modes' widths. Of the heat in those grains, tunnelling aside, half is carried below 41 cm⁻¹ and nine tenths below 259, and the lowest three branches carry 56%. With tunnelling, the conductivity within such a grain is 1.28 W/(m K) along a, 0.85 along b and 0.95 along c. Tunnelling isn't calculated again for the mean values without four-phonon scattering and with one isotope of each element, but is held at 0.21 W/(m K).", "By the fitted force constants, the lowest optical mode at Γ is 44 cm⁻¹, moving the atoms mostly along a, with 53% of its kinetic energy on Sn, 31% on S and 16% on Al; and the lowest mode of the waves that double the cell, at q = (0, 0, 1/2), is 29 cm⁻¹, moving the atoms mostly along a, with 45% of its kinetic energy on S, 34% on Sn and 22% on Al. Under 40 cm⁻¹ the fit can be off by tens of cm⁻¹, and can hide a weak instability. A mode can be low because its atoms are heavy, so these shares needn't show which atom is held most loosely.", "A separate calculation of its harmonic spectrum, by frozen waves, found no imaginary mode at its own wavevectors."]}, "run_times": {"this_property": ["Drawing of randomly displaced supercells: 4 s on 4 vCPUs (Intel Xeon).", "r²SCAN single point, 146 runs: from 7 s (72 atoms, 6 k-points) to 50 s (120 atoms, 4 k-points) on 16 vCPUs, summing to 41 min.", "r²SCAN DFPT permittivity and Born charges with their ground state (24 atoms, 24 k-points, further k-points of its own for the field's response): 32 s on 16 vCPUs (AMD EPYC).", "phono3py and FourPhonon, phonon Boltzmann transport with three-phonon scattering and randomly sampled four-phonon processes, after a fit of force constants to given forces (24 atoms, 245 three-phonon q-points): 17 min on 16 vCPUs (AMD EPYC).", "Together these used 16 vCPU-hours."]}}